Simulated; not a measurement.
{"material": "I4/mmm Sr₂TiO₄(001) on P6₃/mmc WSe₂(0001)", "family": "junctions of semiconductors and insulators", "design": {"substrate": "WSe2", "film": "Sr2TiO4", "fit": 1}, "method": "One abrupt interface between two stoichiometric slabs in vacuum, at 0 K, with the film strained to the substrate. Indices are on the axes of each space group's standard setting. Each crystal was relaxed beforehand in r²SCAN+rVV10 in VASP. The learned potential PET-MAD ranked its faces and endings, and with D3 chose the arrangement, and but for magnetic metals and some other magnets set the film's thinning and inner displacements and each slab's far face, which DFT holds as they are. r²SCAN+rVV10 in our DFT code (PAW, 480 eV, dipole correction) relaxed up to 6 Å on each side of the interface, and the same atoms of each slab alone, for up to three pairs of endings. The values are those of the pair with the highest work of separation less the cost of its two cuts, which is the potential's less what the bare slabs gain in DFT. Band edges are those of the unstrained bulk crystals in HSE06, plus any spin–orbit shift from r²SCAN in VASP, lined up by the atoms' potentials in each slab's middle, and followed to the interface along any field there.", "check_against_measurements": {"summary": "The valence offsets were compared with published measurements on 103 pairs, whatever face was measured, and the conduction offsets on 40, many of them derived from measured gaps. They were 0.91 and 0.93 eV off (root mean square). Half of the valence offsets were within 0.38 eV, but 19 missed by over 1 eV, and the worst by 3.9 eV. Sorted afterwards, those with a face that is said to be made neutral by a partly filled plane, or with a warning of a field, did no better than predicting no change, and those with a gap of over 6 eV were about 1.2 eV off. The work and the dipole are unchecked. About a fifth of the library was added after this comparison: most of its magnets, ordered alloys and semimetals, every crystal of over 24 atoms, and those with Pr, Nd or a noble gas.", "properties": {"valence offset": {"bar": "missed, with a mean error in a change of 0.92 eV, against a bar of 0.35 and 1.76 for predicting no change", "least_change_taken_as_resolved": "0.95 eV"}, "conduction offset": {"bar": "missed, with a mean error in a change of 0.70 eV, against a bar of 0.35 and 1.42 for predicting no change", "least_change_taken_as_resolved": "0.95 eV"}}}, "known_limit": "Our DFT code often warns that a k-mesh, which is shifted off Γ, lacks the crystal's symmetry. For 107 bulk crystals with that warning, the HSE06 gaps were within 0.1 eV of VASP's. Its effect on the slabs is untested.", "warnings": ["Nothing tests how far the two crystals would react in time, or whether this interface could be grown. Other faces, endings or oxygen contents can give very different values."], "substrate": {"formula": "WSe2", "space_group": "P6_3/mmc", "lattice_lengths_A": [3.299, 3.299, 13.083], "face": "(0001)", "cells_in_the_ending": 1, "outer_planes_before_relaxing": "Se, W at 1.7 Å", "on_the_relaxed_bare_face": "each element's outermost atom lies at a depth of 0.0 Å for Se and 1.7 Å for W", "hse06_gap_eV": 1.42, "r2scan_rvv10_gap_without_spin_orbit_coupling_eV": 1.12, "spin_orbit_coupling_included": true, "bare_ionisation_energy_eV": 5.12, "bare_electron_affinity_eV": 3.7}, "film": {"formula": "Sr2TiO4", "space_group": "I4/mmm", "lattice_lengths_A": [3.881, 3.881, 12.579], "face": "(001)", "cells_in_the_ending": 1, "outer_planes_before_relaxing": "SrO, TiO₂ at 2.0 Å", "on_the_relaxed_bare_face": "each element's outermost atom lies at a depth of 0.0 Å for O, 0.2 Å for Sr and 1.9 Å for Ti", "note": "The lattice lengths are the unstrained crystal's, and the bare levels the strained film's.", "hse06_gap_eV": 3.53, "r2scan_rvv10_gap_without_spin_orbit_coupling_eV": 2.43, "spin_orbit_coupling_included": true, "bare_ionisation_energy_eV": 4.92, "bare_electron_affinity_eV": 1.38}, "fit": "3 cells of Sr₂TiO₄(001) on 5 of WSe₂(0001), with [1-10] along [1-100], in 47.1 Å² and 123 atoms; the film is strained by +4.1% and +0.2% in the plane and −1.1% along its normal", "values": {"valence_offset_eV": -0.26, "conduction_offset_eV": 1.86, "work_of_separation_J_per_m2": 0.42, "shortest_distance_across_A": 3.29, "interface_dipole_eV": -0.46, "alignment": "straddling (type I), with the lower conduction edge in WSe₂ and the higher valence edge in WSe₂"}, "standard_errors": {}, "definitions": {"valence_offset_eV": "The film's valence edge less the substrate's.", "conduction_offset_eV": "The film's conduction edge less the substrate's.", "work_of_separation_J_per_m2": "The energy to part the interface into two relaxed slabs, with the film still strained.", "shortest_distance_across_A": "The shortest distance between an atom of the substrate and one of the film.", "interface_dipole_eV": "How far joining raises the film's levels against the substrate's, from where a common vacuum level puts them."}, "search": ["the learned potential PET-MAD, with D3's dispersion, relaxed 32 placings, and has a work of separation of 0.61 J/m² for this one", "WSe₂ ends, before relaxing and in one cell of its face, in Se, W at 1.7 Å", "Sr₂TiO₄ ends, before relaxing and in one cell of its face, in SrO, TiO₂ at 2.0 Å"], "other_endings": [], "bonding": "shortest distance across 3.29 Å (O–Se, the film's atom first); contacts within 1.17 times their covalent radii and 0.7 Å of both atoms' shortest: Sr–Se 10.6 per nm² at 3.44–3.68 Å", "structure": {"cell_A": [[0.0, 5.715, 0.0], [-8.248, -2.857, 0.0], [0.0, 0.0, 56.0]], "symbols": "Se W Se Se W Se Se W Se Se W Se Se W Se Se W Se Se W Se Se W Se Se W Se Se W Se Se W Se Se W Se Se W Se Se W Se Se W Se Se W Se Se W Se Se W Se Se W Se Se W Se O Sr Ti O O Sr O O Sr Ti O O Sr O O Sr Ti O O Sr O O Sr Ti O O Sr O O Sr Ti O O Sr O O Sr Ti O O Sr O O Sr Ti O O Sr O O Sr Ti O O Sr O O Sr Ti O O Sr O", "substrate_atoms": 60, "positions_from_the_learned_potential_A": [[-4.94, 0.95, 6.79], [-6.59, 1.9, 8.45], [-4.95, 0.95, 10.11], [-6.6, 1.9, 13.43], [-4.95, 0.95, 15.1], [-6.6, 1.9, 16.76], [-4.95, 0.95, 19.97], [-6.6, 1.9, 21.64], [-4.95, 0.95, 23.3], [-6.61, 1.89, 26.62], [-4.96, 0.93, 28.28], [-6.6, 1.88, 29.94], [-1.64, 0.95, 6.79], [-3.3, 1.9, 8.45], [-1.65, 0.95, 10.11], [-3.3, 1.9, 13.43], [-1.65, 0.95, 15.1], [-3.3, 1.9, 16.76], [-1.65, 0.95, 19.97], [-3.3, 1.9, 21.64], [-1.65, 0.95, 23.3], [-3.31, 1.88, 26.62], [-1.65, 0.93, 28.28], [-3.32, 1.88, 29.93], [-3.29, 3.8, 6.79], [-4.95, -0.96, 8.45], [-3.3, 3.8, 10.11], [-4.95, -0.95, 13.43], [-3.3, 3.81, 15.1], [-4.95, -0.95, 16.76], [-3.3, 3.81, 19.97], [-4.95, -0.95, 21.64], [-3.3, 3.81, 23.3], [-4.96, -0.98, 26.62], [-3.3, 3.78, 28.28], [-4.95, -0.98, 29.93], [-6.59, -1.91, 6.79], [-8.24, -0.96, 8.45], [-6.59, -1.91, 10.11], [-0.0, 1.9, 13.43], [-6.6, -1.9, 15.1], [-0.0, 1.9, 16.76], [-6.6, -1.9, 19.97], [-0.0, 1.9, 21.64], [-6.6, -1.9, 23.3], [-0.01, 1.89, 26.62], [-6.61, -1.93, 28.28], [-0.01, 1.89, 29.94], [-8.24, 0.95, 6.79], [-1.65, 4.76, 8.45], [-8.24, 0.95, 10.11], [-1.65, 4.76, 13.43], [-0.0, 3.81, 15.1], [-1.65, 4.76, 16.76], [-0.0, 3.81, 19.97], [-1.65, 4.76, 21.64], [-0.0, 3.81, 23.3], [-1.66, 4.75, 26.62], [-0.01, 3.8, 28.28], [-1.66, 4.74, 29.94], [-2.61, 3.27, 49.21], [-2.58, 0.44, 49.02], [-2.58, 3.3, 47.3], [-3.97, -1.0, 47.28], [-1.23, 4.71, 47.28], [-2.59, 0.44, 45.47], [-2.6, 3.28, 45.3], [-2.6, 0.43, 43.03], [-2.59, 3.29, 42.85], [-2.59, 0.43, 41.06], [-1.22, 4.72, 41.06], [-3.97, -1.0, 41.06], [-2.59, 3.29, 39.26], [-2.6, 0.43, 39.09], [-2.6, 3.22, 36.83], [-2.6, 0.49, 36.62], [-2.6, 3.38, 34.81], [-3.96, -1.01, 34.82], [-1.24, 4.7, 34.85], [-2.59, 0.56, 33.03], [-2.57, 3.19, 32.94], [-8.11, -2.44, 49.21], [-8.08, 0.44, 49.02], [-8.08, -2.42, 47.3], [-1.22, 1.86, 47.28], [-6.72, -1.01, 47.28], [-8.09, 0.44, 45.47], [-8.1, -2.44, 45.3], [-8.09, 0.43, 43.03], [-8.09, -2.43, 42.85], [-8.09, 0.43, 41.06], [-6.72, -1.0, 41.06], [-1.22, 1.86, 41.06], [-8.09, -2.43, 39.26], [-8.09, 0.43, 39.09], [-8.1, -2.49, 36.83], [-8.1, 0.49, 36.62], [-8.1, -2.34, 34.83], [-1.21, 1.84, 34.85], [-6.74, -1.01, 34.84], [-8.09, 0.57, 33.03], [-8.09, -2.54, 32.95], [-5.36, 0.42, 49.21], [-5.33, 3.3, 49.02], [-5.33, 0.44, 47.3], [-6.72, 1.86, 47.28], [-3.97, 1.85, 47.28], [-5.34, 3.3, 45.47], [-5.35, 0.42, 45.3], [-5.34, 3.29, 43.03], [-5.34, 0.43, 42.85], [-5.34, 3.29, 41.06], [-3.97, 1.86, 41.06], [-6.72, 1.86, 41.06], [-5.34, 0.43, 39.26], [-5.34, 3.29, 39.09], [-5.33, 0.35, 36.83], [-5.34, 3.36, 36.62], [-5.35, 0.52, 34.82], [-6.71, 1.85, 34.86], [-3.98, 1.84, 34.84], [-5.36, 3.4, 33.04], [-5.37, 0.36, 32.94]], "relaxed_positions_A": [[-4.94, 0.95, 6.79], [-6.59, 1.9, 8.45], [-4.95, 0.95, 10.11], [-6.6, 1.9, 13.43], [-4.95, 0.95, 15.1], [-6.6, 1.9, 16.76], [-4.95, 0.95, 19.97], [-6.6, 1.9, 21.64], [-4.95, 0.95, 23.3], [-6.6, 1.88, 26.58], [-4.95, 0.93, 28.24], [-6.59, 1.88, 29.91], [-1.64, 0.95, 6.79], [-3.3, 1.9, 8.45], [-1.65, 0.95, 10.11], [-3.3, 1.9, 13.43], [-1.65, 0.95, 15.1], [-3.3, 1.9, 16.76], [-1.65, 0.95, 19.97], [-3.3, 1.9, 21.64], [-1.65, 0.95, 23.3], [-3.3, 1.88, 26.57], [-1.66, 0.93, 28.24], [-3.31, 1.88, 29.91], [-3.29, 3.8, 6.79], [-4.95, -0.96, 8.45], [-3.3, 3.8, 10.11], [-4.95, -0.95, 13.43], [-3.3, 3.81, 15.1], [-4.95, -0.95, 16.76], [-3.3, 3.81, 19.97], [-4.95, -0.95, 21.64], [-3.3, 3.81, 23.3], [-4.95, -0.98, 26.57], [-3.3, 3.78, 28.24], [-4.95, -0.97, 29.91], [-6.59, -1.91, 6.79], [-8.24, -0.96, 8.45], [-6.59, -1.91, 10.11], [0.0, 1.9, 13.43], [-6.6, -1.9, 15.1], [0.0, 1.9, 16.76], [-6.6, -1.9, 19.97], [0.0, 1.9, 21.64], [-6.6, -1.9, 23.3], [-0.0, 1.88, 26.58], [-6.6, -1.93, 28.24], [-0.0, 1.88, 29.91], [-8.24, 0.95, 6.79], [-1.65, 4.76, 8.45], [-8.24, 0.95, 10.11], [-1.65, 4.76, 13.43], [0.0, 3.81, 15.1], [-1.65, 4.76, 16.76], [0.0, 3.81, 19.97], [-1.65, 4.76, 21.64], [0.0, 3.81, 23.3], [-1.65, 4.74, 26.58], [-0.0, 3.79, 28.24], [-1.66, 4.74, 29.91], [-2.61, 3.3, 49.15], [-2.58, 0.46, 48.97], [-2.58, 3.32, 47.24], [-3.97, -0.97, 47.23], [-1.23, 4.73, 47.23], [-2.59, 0.46, 45.42], [-2.61, 3.3, 45.25], [-2.6, 0.45, 42.97], [-2.6, 3.31, 42.79], [-2.6, 0.45, 41.0], [-1.22, 4.74, 41.0], [-3.97, -0.98, 41.0], [-2.6, 3.31, 39.21], [-2.6, 0.45, 39.03], [-2.6, 3.25, 36.76], [-2.6, 0.5, 36.59], [-2.59, 3.37, 34.78], [-3.96, -0.99, 34.78], [-1.24, 4.72, 34.8], [-2.59, 0.53, 33.04], [-2.59, 3.24, 32.86], [-8.11, -2.42, 49.15], [-8.08, 0.46, 48.97], [-8.08, -2.39, 47.24], [-1.22, 1.88, 47.23], [-6.73, -0.98, 47.23], [-8.09, 0.46, 45.42], [-8.11, -2.41, 45.25], [-8.1, 0.45, 42.97], [-8.09, -2.4, 42.79], [-8.09, 0.45, 41.0], [-6.72, -0.98, 41.0], [-1.22, 1.88, 41.0], [-8.09, -2.4, 39.21], [-8.1, 0.45, 39.03], [-8.1, -2.45, 36.76], [-8.09, 0.49, 36.59], [-8.09, -2.34, 34.78], [-1.21, 1.87, 34.78], [-6.73, -0.99, 34.77], [-8.1, 0.56, 33.03], [-8.1, -2.51, 32.86], [-5.36, 0.44, 49.15], [-5.33, 3.32, 48.97], [-5.33, 0.46, 47.24], [-6.72, 1.88, 47.23], [-3.98, 1.87, 47.23], [-5.34, 3.32, 45.42], [-5.36, 0.44, 45.25], [-5.35, 3.31, 42.97], [-5.35, 0.45, 42.79], [-5.35, 3.31, 41.0], [-3.97, 1.88, 41.0], [-6.72, 1.88, 41.0], [-5.35, 0.45, 39.21], [-5.35, 3.31, 39.03], [-5.34, 0.39, 36.76], [-5.34, 3.36, 36.59], [-5.35, 0.51, 34.78], [-6.71, 1.87, 34.8], [-3.98, 1.86, 34.79], [-5.35, 3.37, 33.04], [-5.35, 0.4, 32.86]], "largest_force_eV_per_A": 0.028}, "run_times": ["structure search with the learned potential PET-MAD and D3 (123 atoms): 203 s on 16 vCPUs (AMD EPYC).", "r²SCAN+rVV10 potentials and edges of a bulk crystal in our DFT code, 2 runs (6 to 7 atoms): 4 to 6 s each on 16 vCPUs (AMD EPYC).", "HSE06 band edges of a bulk crystal in our DFT code, 2 runs (6 to 7 atoms): 5 to 15 s each on 16 vCPUs (AMD EPYC).", "r²SCAN+rVV10 relaxation of a slab in our DFT code, 3 runs (60 to 123 atoms): 54 to 748 s each on 16 vCPUs (AMD EPYC).", "r²SCAN+rVV10 single point of a slab in our DFT code, 3 runs (60 to 123 atoms): 38 to 293 s each on 16 vCPUs (AMD EPYC, Intel Xeon)."]}